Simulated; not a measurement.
{"series": "Adsorption of compounds of Al on α-cristobalite SiO₂(101) with 4.9 NH₂ per nm²", "what_changes": "the ligands", "about": "These values are gathered from the members' own records, and the series may have further members that aren't given here. A pair of members is compared in the methods that have both. The methods disagree on it if two put it in opposite orders, each by more than any stated margin, and it's otherwise too close to tell if one is within that margin. Signs are counted likewise. A percentage is null where the mean size is within the margin. Agreement between methods doesn't show that they're right.", "quantities": [{"quantity": "adsorption energy, in eV", "methods_and_checks": ["Plane-wave PAW DFT, with one adsorbate in a periodic slab's cell. A learned potential proposed the poses, r²SCAN+rVV10 relaxed the best, and the other functionals took its lowest structure, which they relaxed again on metals and left as it was elsewhere, so another form may be lower in them. Each value is for the lowest structure found in which the adsorbate stays whole, counted from the clean slab and the free adsorbate, and is negative for binding. A member that reacted in every start, or in effect in its lowest structure, is missing. Reactions weren't searched for and no barrier was calculated, so a member with no remark on a lower product may be only metastable too. Members can also differ in their cell, as each one's coverage shows, and unlike surfaces in their slab's thickness and in how fully they're ended."], "members": [{"member": "AlCl3", "note": "0.6 per nm²; Al bonded to the surface's N at 1.94 Å; counted from a metastable form of the clean slab; counted from the monomer, though its vapour can be largely dimers; its class is unchecked against measurements", "r²SCAN+rVV10": -2.33, "rev-vdW-DF2": -2.15, "RPBE-D3": -2.15, "HSE06-D3": -2.44, "ωB97M-V": -2.3}, {"member": "AlMe2Cl", "note": "0.6 per nm²; Al bonded to the surface's N at 2.00 Å, hydrogen-bonded; counted from a metastable form of the clean slab; counted from the monomer, though its vapour can be largely dimers; its class is unchecked against measurements", "r²SCAN+rVV10": -1.8, "rev-vdW-DF2": -1.62, "RPBE-D3": -1.62, "HSE06-D3": -1.86, "ωB97M-V": -1.76}, {"member": "AlMe3", "note": "0.6 per nm²; Al bonded to the surface's N at 2.04 Å; counted from a metastable form of the clean slab; counted from the monomer, though its vapour can be largely dimers; its class is unchecked against measurements", "r²SCAN+rVV10": -1.53, "rev-vdW-DF2": -1.36, "RPBE-D3": -1.38, "HSE06-D3": -1.58, "ωB97M-V": -1.49}], "agreement": {"margin": 0.05, "all methods": {"on_each_member's_sign": {"agree": 3, "disagree": 0}, "on_each_pair's_order": {"agree": 3, "disagree": 0}}, "rev-vdW-DF2 against r²SCAN+rVV10": {"on_each_member's_sign": {"agree": 3, "disagree": 0}, "on_each_pair's_order": {"agree": 3, "disagree": 0}, "mean_difference": 0.177, "mean_absolute_difference_as_percent_of_the_mean_size": 9.4, "mean_absolute_difference_in_changes_between_members_as_percent_of_their_mean_size": 1.3}, "RPBE-D3 against r²SCAN+rVV10": {"on_each_member's_sign": {"agree": 3, "disagree": 0}, "on_each_pair's_order": {"agree": 3, "disagree": 0}, "mean_difference": 0.17, "mean_absolute_difference_as_percent_of_the_mean_size": 9.0, "mean_absolute_difference_in_changes_between_members_as_percent_of_their_mean_size": 3.8}, "HSE06-D3 against r²SCAN+rVV10": {"on_each_member's_sign": {"agree": 3, "disagree": 0}, "on_each_pair's_order": {"agree": 3, "disagree": 0}, "mean_difference": -0.0733, "mean_absolute_difference_as_percent_of_the_mean_size": 3.9, "mean_absolute_difference_in_changes_between_members_as_percent_of_their_mean_size": 7.5}, "ωB97M-V against r²SCAN+rVV10": {"on_each_member's_sign": {"agree": 3, "disagree": 0}, "on_each_pair's_order": {"agree": 3, "disagree": 0}, "mean_difference": 0.0367, "mean_absolute_difference_as_percent_of_the_mean_size": 1.9, "mean_absolute_difference_in_changes_between_members_as_percent_of_their_mean_size": 1.2}}}]}